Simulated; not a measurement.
{"formula": "LaAg4Ga8", "space_group": "I4/mmm", "property": "Bader charges", "method": {"name": "r²SCAN, with Bader's analysis of the density", "program": "our DFT code", "known_error": "In our tests on over 100 crystals, our DFT code's and VASP's mean charges of an element differed by 0.01 e in the median, and by about 0.3 e at most, in perchlorates, where our DFT code's match a calculation with all the electrons."}, "notes": ["A Bader charge is not an oxidation state: in a salt it's usually smaller, and in an alloy it also counts how the atoms share the space.", "Our own script averages the atoms' charges, and gives any maximum of the density on a bond between two like atoms of a non-metal or metalloid to those atoms.", "Electrons between the atoms, as in an electride, count as an atom's unless the density has a maximum there."], "values": {"mean_charges_e": {"La": 1.44, "Ag": -0.34, "Ga": -0.01}, "mean_basin_volumes_Å3": {"La": 22.9, "Ag": 18.7, "Ga": 17.8}}, "structure": {"cell": {"a": 9.163, "c": 5.719}, "sites": [["La", "2a", 0, 0, 0], ["Ag", "8f", 0.25, 0.25, 0.25], ["Ga", "8i", 0.3562, 0, 0], ["Ga", "8j", 0.2879, 0.5, 0]], "relaxed_in": "r²SCAN", "starting_structure": "a guess, made by putting other elements into a structure that a learned potential had relaxed, and scaling its cell"}, "ground_state": {"method": "r²SCAN", "program": "our DFT code", "energy_above_hull_meV_per_atom": 89, "magnetic_order": "none"}, "run_times": {"this_property": ["Our DFT code, r²SCAN single point with Bader charges (13 atoms, 360 k-points): 43 s on 4 vCPUs (Intel Xeon)."]}}